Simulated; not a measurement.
{"formula": "URh6Pb", "space_group": "P4/mmm", "property": "Bader charges", "method": {"name": "r²SCAN, with Bader's analysis of the density", "program": "our DFT code", "known_error": "In our tests on over 100 crystals, our DFT code's and VASP's mean charges of an element differed by 0.01 e in the median, and by about 0.3 e at most, in perchlorates, where our DFT code's match a calculation with all the electrons."}, "notes": ["Sites are numbered by element in the order of the structure's list, and are given only where an element's atoms differ by 0.05 e or more.", "A Bader charge is not an oxidation state: in a salt it's usually smaller, and in an alloy it also counts how the atoms share the space.", "Our own script averages the atoms' charges, and gives any maximum of the density on a bond between two like atoms of a non-metal or metalloid to those atoms.", "Electrons between the atoms, as in an electride, count as an atom's unless the density has a maximum there.", "The values leave out spin–orbit coupling.", "The remaining notes are on the crystal's structure and ground state.", "DFT can miss strong correlation in the 5f bands of uranium, so the real states at the Fermi level may be quite different."], "structure": {"cell": {"a": 3.999, "c": 7.953}, "sites": [["U", "1a", 0, 0, 0], ["Rh", "1c", 0.5, 0.5, 0], ["Rh", "1d", 0.5, 0.5, 0.5], ["Rh", "4i", 0, 0.5, 0.2397], ["Pb", "1b", 0, 0, 0.5]], "relaxed_in": "r²SCAN", "starting_structure": "a guess, made by putting other elements into another crystal's structure, and relaxing or resizing it with learned potentials"}, "values": {"mean_charges_e": {"U": 1.48, "Rh": -0.34, "Pb": 0.59}, "charges_of_unlike_sites_e": {"Rh1": -0.39, "Rh2": -0.29, "Rh3": -0.35}, "mean_basin_volumes_Å3": {"U": 16.0, "Rh": 15.7, "Pb": 17.1}}, "ground_state": {"method": "r²SCAN", "program": "our DFT code", "energy_above_hull_meV_per_atom": 0, "magnetic_order": "none"}, "run_times": {"this_property": ["Our DFT code, r²SCAN single point with Bader charges (8 atoms, 648 k-points): 16 s on 4 vCPUs (AMD EPYC)."]}}